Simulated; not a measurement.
{"formula": "AgZnCr4Se8", "space_group": "F-43m", "property": "magnetic ground state among collinear orders", "method": {"name": "r²SCAN", "program": "dft", "known_error": "On metals of V to Ni other than oxides and halides in our tests, it told rightly whether a magnet has a net moment or is an antiferromagnet in 82 of 96, made strong magnets' net moments 14% too large on average, and gave moments to 13 of 22 that have no magnetic order. Its competing phases and elements may have used one too. Put on one zero, their energies agreed within 0.13 meV per atom in nine of ten, but about one magnetic run in fifty ended in another state."}, "notes": ["The moments are spins alone, and a site's is that within a sphere whose radius is about 0.4 of its atom's shortest bond.", "A label such as Se1 counts that element's sites, in the structure's order.", "The polarisation is averaged over about 0.1 eV.", "Moments that are too large can reverse the polarisation's sign, as they do in iron.", "In our tests r²SCAN made most magnetic metals' net moments too large, a few by over half. A weak moment can be several times too large, and even a large one may not be real.", "Without a U, r²SCAN can turn an insulating sulfide or selenide with moments into a metal, as r²SCAN did GaV₄S₈ in our tests, though most such metals had no gap in HSE06 either."], "caution": "Some of these results are doubtful; see the notes after them.", "values": {"magnetic_order": "ferromagnetic", "kind_of_order_is_decided_in_this_method": true, "net_moment_μB_per_formula_unit": 11.21, "magnetisation_T": 0.44, "site_moments_μB": {"Ag": -0.08, "Cr": 2.9, "Se1": -0.12, "Se2": -0.17}, "spin_polarisation_at_fermi_level_percent": 62, "list_of_orders": [{"order": "parallel spins", "energy_meV_per_magnetic_atom": 0}, {"order": "spins opposed in none of the Cr–Cr pairs at 3.72 Å, half at 3.78 Å and half at 6.50 Å", "energy_meV_per_magnetic_atom": 18.8}, {"order": "spins opposed in none of the Cr–Cr pairs at 3.72 Å, 2/3 at 3.78 Å and 2/3 at 6.50 Å", "energy_meV_per_magnetic_atom": 23}, {"order": "spins opposed in 2/3 of the Cr–Cr pairs at 3.72 Å, none at 3.78 Å and 2/3 at 6.50 Å", "energy_meV_per_magnetic_atom": 45}]}, "structure": {"cell": {"a": 10.609}, "sites": [["Ag", "4a", 0, 0, 0], ["Zn", "4c", 0.25, 0.25, 0.25], ["Cr", "16e", 0.6259, 0.6259, 0.6259], ["Se", "16e", 0.3844, 0.3844, 0.3844], ["Se", "16e", 0.8618, 0.8618, 0.8618]], "relaxed_in": "r²SCAN", "starting_structure": "a guess, made by putting other elements into another crystal's structure, and relaxing or resizing it with learned potentials"}, "ground_state": {"method": "r²SCAN", "program": "dft", "energy_above_hull_meV_per_atom": 6}, "notes_on_the_results": {"notes": ["By their coarse meshes of k-points, the list's energies can be several meV off.", "This is the lowest state found from seven collinear starts. The list's distances and energies, per Cr, are from rougher runs with fewer k-points, on the structure relaxed from parallel spins. With the two compared states relaxed and with the full k-points, the best other state lies 15.2 meV per Cr higher. The list leaves out further states, from +66 up.", "The ground state's Fermi level lies about 0.3 eV below a gap of about 0.8 eV, with 1 hole between them for every 14 atoms. It isn't a half-metal: the minority spin has a gap of 0.93 eV, but the Fermi level lies 0.18 eV below it."]}}